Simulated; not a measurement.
{"material": "Pnnm PtGe₂(110) on P-43m Cu₃VS₄(110)", "family": "metals on semiconductors and insulators", "design": {"substrate": "Cu3VS4", "film": "PtGe2", "fit": 1}, "method": "One abrupt interface between two stoichiometric slabs in vacuum, at 0 K, with the film strained to the substrate. Indices are on the axes of each space group's standard setting. Each crystal was relaxed beforehand in r²SCAN+rVV10 in VASP. The learned potential PET-MAD ranked its faces and endings, and with D3 chose the arrangement, and but for magnetic metals and some other magnets set the film's thinning and inner displacements and each slab's far face, which DFT holds as they are. r²SCAN+rVV10 in our DFT code (PAW, 480 eV, dipole correction) relaxed up to 6 Å on each side of the interface, and the same atoms of each slab alone, for up to three pairs of endings. The values are those of the pair with the highest work of separation less the cost of its two cuts, which is the potential's less what the bare slabs gain in DFT. Band edges are those of the unstrained bulk crystals in HSE06, plus any spin–orbit shift from r²SCAN in VASP, lined up by the atoms' potentials in each slab's middle, and followed to the interface along any field there.", "check_against_measurements": {"summary": "The barriers were compared with published measurements on 249 pairs, whatever face was measured and with a pair's two barriers related by its measured gap, and were 0.45 eV off for electrons and 0.53 for holes (root mean square), with the largest misses on wide gaps. Their differences between two substrates under one metal beat predicting none, though for electrons only narrowly without the gaps of over 5 eV, but those between two metals on one substrate didn't: they were 0.44 eV off against 0.38, though 70% of those measured at 0.2 eV or more had the right sign. The works were compared with those of 62 pairs, mostly from liquid drops on ceramics or glass and then raised by 28% (the median by which the solid metals' calculated surface energies exceed their liquids' measured surface tensions), and were 0.76 J/m² too high on average, most of all on nitrides, SiC and diamond, and their differences were worse than predicting none (1.04 against 0.54 J/m²). The dipole is unchecked. Where two metals' barriers were calculated to differ by 0.65 eV or more, the measured difference was typically a third of that, so a ranking of metals is the calculation's, and may not hold in real contacts. The 25 electron barriers that were calculated at 0.6 eV or less, with 1.5 eV or more for holes, were 0.5 eV too low on average. About a fifth of the library was added after this comparison: most of its magnets, ordered alloys and semimetals, every crystal of over 24 atoms, and those with Pr, Nd or a noble gas. Eleven electron barriers with those metals, seven of them Cr's, were then 0.77 eV off, or 0.43 without Cr on BN, which was 2.2 eV too low. Three more were stopped unfinished.", "properties": {"electron barrier": {"bar": "missed, with an error in a change of substrate of 0.63 eV, against a bar of 0.40 and 1.31 for predicting no change", "least_change_taken_as_resolved": "0.65 eV"}, "hole barrier": {"bar": "missed, with an error in a change of substrate of 0.80 eV, against a bar of 0.40 and 1.71 for predicting no change", "least_change_taken_as_resolved": "0.8 eV"}}, "failed": {"a barrier's change between two metals on one substrate": "an error of 0.44 eV, against a bar of 0.40 and 0.38 for predicting no change", "work of separation": "an error in a change of 1.04 J/m², against a bar of 0.45 and 0.54 for predicting no change"}}, "known_limit": "Against measurements of liquid metals on crystals with a gap, this method's works of separation did worse than predicting no change. They are those of ideal, clean faces, and can be many times the measured ones, above all on diamond, SiC and nitrides.", "warnings": ["Nothing tests how far the two crystals would react in time, or whether this interface could be grown. Other faces, endings or oxygen contents can give very different values."], "caution": "Some of these results are doubtful; see the notes after them.", "substrate": {"formula": "Cu3VS4", "space_group": "P-43m", "lattice_lengths_A": [5.342, 5.342, 5.342], "face": "(110)", "cells_in_the_ending": 1, "outer_planes_before_relaxing": "CuS, CuVS₂ at 1.9 Å (the cut goes through a plane of Cu₂S₂, and leaves it partly filled, with CuS)", "on_the_relaxed_bare_face": "each element's outermost atom lies at a depth of 0.0 Å for S, 0.3 Å for Cu and 1.8 Å for V", "hse06_gap_eV": 2.0, "r2scan_rvv10_gap_without_spin_orbit_coupling_eV": 1.19, "spin_orbit_coupling_included": true, "bare_ionisation_energy_eV": 5.3, "bare_electron_affinity_eV": 3.3}, "film": {"formula": "PtGe2", "space_group": "Pnnm", "lattice_lengths_A": [5.759, 6.216, 2.939], "face": "(110)", "cells_in_the_ending": 1, "outer_planes_before_relaxing": "Ge, Ge at 1.1 Å, Pt₂ at 1.9 Å, Ge at 2.8 Å", "on_the_relaxed_bare_face": "each element's outermost atom lies at a depth of 0.0 Å for Ge and 1.2 Å for Pt", "note": "The lattice lengths are the unstrained crystal's, and the bare levels the strained film's.", "bare_work_function_eV": 4.58}, "fit": "3 cells of PtGe₂(110) on 2 of Cu₃VS₄(110), with [001] along [1-11], in 80.7 Å² and 150 atoms; the film is strained by +5.0% and +2.9% in the plane and −2.6% along its normal", "values": {"electron_barrier_eV": 0.85, "hole_barrier_eV": 1.16, "work_of_separation_J_per_m2": 0.94, "shortest_distance_across_A": 2.42, "interface_dipole_eV": 0.44}, "standard_errors": {}, "definitions": {"electron_barrier_eV": "The substrate's conduction edge less the Fermi level.", "hole_barrier_eV": "The Fermi level less the substrate's valence edge.", "work_of_separation_J_per_m2": "The energy to part the interface into two relaxed slabs, with the film still strained.", "shortest_distance_across_A": "The shortest distance between an atom of the substrate and one of the film.", "interface_dipole_eV": "How far joining raises the film's levels against the substrate's, from where a common vacuum level puts them."}, "search": ["the learned potential PET-MAD, with D3's dispersion, relaxed 32 placings, and has a work of separation of 1.04 J/m² for this one", "Cu₃VS₄ ends, before relaxing and in one cell of its face, in CuS, CuVS₂ at 1.9 Å (the cut goes through a plane of Cu₂S₂, and leaves it partly filled, with CuS)", "PtGe₂ ends, before relaxing and in one cell of its face, in Ge, Ge at 1.1 Å, Pt₂ at 1.9 Å, Ge at 2.8 Å"], "other_endings": [], "bonding": "shortest distance across 2.42 Å (Ge–Cu, the film's atom first); contacts within 1.17 times their covalent radii and 0.7 Å of both atoms' shortest: Ge–Cu 3.7 per nm² at 2.42–2.49 Å, Ge–S 2.5 per nm² at 2.46–2.54 Å, Pt–Cu 3.7 per nm² at 2.66–2.80 Å", "structure": {"cell_A": [[5.342, 7.555, 0.0], [-5.342, 7.555, 0.0], [0.0, 0.0, 48.0]], "symbols": "Cu S Cu V S S S Cu Cu S Cu V S S S Cu Cu S Cu V S S S Cu Cu S Cu V S S S Cu Cu S Cu V S S S Cu Cu S Cu V S S S Cu Cu S Cu V S S S Cu Cu S Cu V S S S Cu Cu S Cu V S S S Cu Cu S Cu V S S S Cu Cu S Cu V S S S Cu Cu S Cu V S S S Cu Ge Ge Pt Pt Ge Ge Ge Ge Pt Pt Ge Ge Ge Ge Pt Pt Ge Ge Ge Ge Pt Pt Ge Ge Ge Ge Pt Pt Ge Ge Ge Ge Pt Pt Ge Ge Ge Ge Pt Pt Ge Ge Ge Ge Pt Pt Ge Ge Ge Ge Pt Pt Ge Ge", "substrate_atoms": 96, "positions_from_the_learned_potential_A": [[-2.44, 9.54, 7.0], [-1.39, 7.68, 6.63], [-0.0, 0.02, 8.44], [-2.67, 7.54, 8.44], [-3.98, 9.42, 8.53], [1.43, 5.79, 8.41], [-1.4, 7.52, 10.25], [2.63, 5.66, 10.33], [-2.65, 9.42, 10.37], [-1.4, 11.33, 10.45], [0.0, 3.78, 12.25], [2.67, 3.78, 12.25], [1.4, 5.58, 12.25], [1.4, 1.98, 12.25], [-1.4, 11.33, 14.05], [-2.67, 9.44, 14.14], [2.67, 5.67, 14.14], [-1.4, 7.55, 14.22], [0.0, 0.0, 16.03], [-2.67, 7.55, 16.03], [-3.95, 9.36, 16.03], [1.4, 5.75, 16.03], [-1.4, 7.55, 17.83], [2.67, 5.67, 17.92], [-2.67, 9.44, 17.92], [-1.4, 11.33, 18.0], [0.0, 3.78, 19.8], [2.67, 3.78, 19.8], [1.4, 5.58, 19.8], [1.4, 1.98, 19.8], [-1.4, 11.33, 21.61], [-2.67, 9.44, 21.69], [2.67, 5.67, 21.69], [-1.4, 7.55, 21.78], [-5.33, 7.54, 23.59], [-2.66, 7.56, 23.6], [-3.94, 9.36, 23.6], [1.39, 5.75, 23.57], [-1.36, 7.58, 25.39], [2.66, 5.68, 25.45], [-2.63, 9.47, 25.47], [-1.39, 11.37, 25.52], [0.04, 3.68, 27.27], [-2.63, 11.38, 27.34], [1.34, 5.57, 27.31], [-3.78, 9.54, 27.46], [-1.27, 11.69, 29.05], [2.32, 5.61, 29.34], [2.9, 9.54, 7.0], [3.96, 7.68, 6.63], [-0.0, 7.58, 8.44], [2.67, 7.54, 8.44], [1.36, 9.42, 8.53], [-3.92, 5.79, 8.41], [3.94, 7.52, 10.25], [-2.71, 5.66, 10.33], [2.69, 9.42, 10.37], [-1.4, 3.78, 10.45], [-0.0, 11.33, 12.25], [-2.67, 3.78, 12.25], [1.4, 13.13, 12.25], [1.4, 9.53, 12.25], [-1.4, 3.78, 14.05], [2.67, 9.44, 14.14], [-2.67, 5.67, 14.14], [3.95, 7.55, 14.22], [0.0, 7.55, 16.03], [2.67, 7.55, 16.03], [1.4, 9.36, 16.03], [-3.95, 5.75, 16.03], [3.95, 7.55, 17.83], [-2.67, 5.67, 17.92], [2.67, 9.44, 17.92], [-1.4, 3.78, 18.0], [-0.0, 11.33, 19.8], [-2.67, 3.78, 19.8], [1.4, 13.13, 19.8], [1.4, 9.53, 19.8], [-1.4, 3.78, 21.61], [2.67, 9.44, 21.69], [-2.67, 5.67, 21.69], [3.95, 7.55, 21.78], [0.0, 7.55, 23.57], [2.67, 7.55, 23.57], [1.38, 9.35, 23.55], [-3.92, 5.75, 23.63], [3.93, 7.56, 25.38], [-2.61, 5.68, 25.52], [2.63, 9.44, 25.44], [-1.39, 3.74, 25.52], [0.07, 11.45, 27.25], [2.7, 11.25, 27.32], [-3.76, 5.62, 27.52], [1.37, 9.57, 27.31], [-1.4, 3.47, 29.11], [-2.75, 5.27, 29.53], [-0.85, 13.55, 41.37], [1.92, 9.7, 40.63], [1.21, 12.09, 40.07], [3.91, 8.29, 40.07], [-4.74, 6.85, 39.17], [2.45, 7.43, 38.23], [0.4, 8.87, 37.87], [-4.87, 6.94, 36.69], [3.37, 6.77, 35.99], [-2.86, 5.52, 35.99], [2.7, 9.13, 35.22], [0.96, 12.26, 34.16], [4.26, 6.18, 33.76], [2.78, 9.31, 32.73], [0.38, 9.16, 31.93], [4.58, 7.74, 31.79], [-4.13, 6.34, 31.17], [2.25, 7.69, 30.61], [-4.41, 8.51, 41.37], [-1.64, 4.66, 40.63], [-2.36, 7.05, 40.07], [0.34, 3.25, 40.07], [-2.96, 9.36, 39.17], [-1.11, 2.39, 38.23], [2.19, 11.39, 37.87], [-3.09, 9.46, 36.69], [-0.19, 1.74, 35.99], [-1.08, 8.03, 35.99], [-0.85, 4.1, 35.25], [-2.53, 7.16, 34.08], [0.73, 1.05, 33.71], [-1.01, 3.92, 32.76], [1.83, 11.62, 31.91], [1.19, 2.72, 31.87], [-2.09, 8.74, 31.48], [0.07, 1.65, 29.95], [-2.63, 11.03, 41.37], [0.14, 7.18, 40.63], [-0.57, 9.57, 40.07], [2.12, 5.77, 40.07], [-1.18, 11.88, 39.17], [0.67, 4.91, 38.23], [-1.38, 6.35, 37.87], [-1.31, 11.97, 36.69], [1.59, 4.26, 35.99], [0.7, 10.55, 35.99], [0.91, 6.63, 35.23], [-0.77, 9.7, 34.11], [2.53, 3.63, 33.78], [0.68, 6.8, 32.74], [-1.67, 6.25, 31.86], [2.78, 5.32, 31.97], [-0.6, 11.41, 31.37], [0.4, 4.94, 30.72]], "relaxed_positions_A": [[-2.44, 9.54, 7.0], [-1.39, 7.68, 6.63], [0.0, 0.02, 8.44], [-2.67, 7.54, 8.44], [-3.98, 9.42, 8.53], [1.43, 5.79, 8.41], [-1.4, 7.52, 10.25], [2.63, 5.66, 10.33], [-2.65, 9.42, 10.37], [-1.4, 11.33, 10.45], [0.0, 3.78, 12.25], [2.67, 3.78, 12.25], [1.4, 5.58, 12.25], [1.4, 1.98, 12.25], [-1.4, 11.33, 14.05], [-2.67, 9.44, 14.14], [2.67, 5.67, 14.14], [-1.4, 7.55, 14.22], [0.0, 0.0, 16.03], [-2.67, 7.55, 16.03], [-3.95, 9.36, 16.03], [1.4, 5.75, 16.03], [-1.4, 7.55, 17.83], [2.67, 5.67, 17.92], [-2.67, 9.44, 17.92], [-1.4, 11.33, 18.0], [0.0, 3.78, 19.8], [2.67, 3.78, 19.8], [1.4, 5.58, 19.8], [1.4, 1.98, 19.8], [-1.4, 11.33, 21.61], [-2.67, 9.44, 21.69], [2.67, 5.67, 21.69], [-1.4, 7.55, 21.78], [-5.34, 7.55, 23.59], [-2.66, 7.56, 23.59], [-3.94, 9.36, 23.59], [1.38, 5.76, 23.56], [-1.37, 7.59, 25.38], [2.63, 5.7, 25.46], [-2.63, 9.48, 25.45], [-1.4, 11.41, 25.49], [0.02, 3.68, 27.28], [-2.65, 11.38, 27.32], [1.32, 5.58, 27.33], [-3.82, 9.55, 27.4], [-1.31, 11.64, 29.04], [2.34, 5.61, 29.35], [2.9, 9.54, 7.0], [3.96, 7.68, 6.63], [0.0, 7.58, 8.44], [2.67, 7.54, 8.44], [1.36, 9.42, 8.53], [-3.92, 5.79, 8.41], [3.94, 7.52, 10.25], [-2.71, 5.66, 10.33], [2.69, 9.42, 10.37], [-1.4, 3.78, 10.45], [0.0, 11.33, 12.25], [-2.67, 3.78, 12.25], [1.4, 13.13, 12.25], [1.4, 9.53, 12.25], [-1.4, 3.78, 14.05], [2.67, 9.44, 14.14], [-2.67, 5.67, 14.14], [3.95, 7.55, 14.22], [0.0, 7.55, 16.03], [2.67, 7.55, 16.03], [1.4, 9.36, 16.03], [-3.95, 5.75, 16.03], [3.95, 7.55, 17.83], [-2.67, 5.67, 17.92], [2.67, 9.44, 17.92], [-1.4, 3.78, 18.0], [0.0, 11.33, 19.8], [-2.67, 3.78, 19.8], [1.4, 13.13, 19.8], [1.4, 9.53, 19.8], [-1.4, 3.78, 21.61], [2.67, 9.44, 21.69], [-2.67, 5.67, 21.69], [3.95, 7.55, 21.78], [-0.0, 7.56, 23.56], [2.66, 7.56, 23.57], [1.37, 9.36, 23.54], [-3.92, 5.76, 23.63], [3.92, 7.58, 25.38], [-2.61, 5.7, 25.53], [2.61, 9.46, 25.42], [-1.4, 3.76, 25.52], [0.05, 11.47, 27.24], [2.69, 11.24, 27.33], [-3.76, 5.61, 27.53], [1.32, 9.58, 27.28], [-1.41, 3.42, 29.1], [-2.7, 5.26, 29.52], [-0.84, 13.56, 41.37], [1.93, 9.71, 40.63], [1.22, 12.1, 40.07], [3.92, 8.3, 40.07], [-4.73, 6.86, 39.17], [2.46, 7.44, 38.23], [0.42, 8.89, 37.87], [-4.86, 6.95, 36.69], [3.38, 6.79, 35.99], [-2.85, 5.53, 35.99], [2.72, 9.15, 35.24], [1.0, 12.25, 34.16], [4.29, 6.16, 33.77], [2.77, 9.3, 32.77], [0.4, 9.15, 31.9], [4.6, 7.74, 31.81], [-4.09, 6.35, 31.18], [2.29, 7.71, 30.64], [-4.4, 8.52, 41.37], [-1.63, 4.68, 40.63], [-2.34, 7.06, 40.07], [0.36, 3.27, 40.07], [-2.95, 9.38, 39.17], [-1.1, 2.41, 38.23], [2.2, 11.4, 37.87], [-3.08, 9.47, 36.69], [-0.18, 1.75, 35.99], [-1.07, 8.05, 35.99], [-0.85, 4.11, 35.25], [-2.53, 7.16, 34.09], [0.75, 1.06, 33.73], [-1.0, 3.96, 32.79], [1.88, 11.6, 31.92], [1.21, 2.7, 31.89], [-2.07, 8.73, 31.38], [0.14, 1.59, 29.93], [-2.62, 11.04, 41.37], [0.15, 7.19, 40.63], [-0.56, 9.58, 40.07], [2.14, 5.78, 40.07], [-1.16, 11.9, 39.17], [0.68, 4.92, 38.23], [-1.37, 6.37, 37.87], [-1.29, 11.99, 36.69], [1.6, 4.27, 35.99], [0.71, 10.57, 35.99], [0.91, 6.64, 35.24], [-0.73, 9.71, 34.12], [2.55, 3.62, 33.79], [0.71, 6.79, 32.77], [-1.66, 6.24, 31.84], [2.81, 5.32, 31.95], [-0.58, 11.39, 31.36], [0.42, 4.93, 30.77]], "largest_force_eV_per_A": 0.025}, "notes_on_the_results": {"warnings": ["Cu₃VS₄'s bare levels, and so the dipole, are those of its partly filled plane, and may be far from a real surface's. So may the line-up, where the crystals hardly bond.", "The joined cell has rearranged, moving an atom of Ge in PtGe₂ by 1.2 Å, and another search could end elsewhere."]}, "run_times": ["structure search with the learned potential PET-MAD and D3 (150 atoms): 312 s on 16 vCPUs (AMD EPYC).", "r²SCAN+rVV10 potentials and edges of a bulk crystal in our DFT code (8 atoms): 8 s on 16 vCPUs (AMD EPYC).", "HSE06 band edges of a bulk crystal in our DFT code (8 atoms): 13 s on 16 vCPUs (AMD EPYC).", "r²SCAN+rVV10 relaxation of a slab in our DFT code, 3 runs (54 to 150 atoms): 84 to 291 s each on 16 vCPUs (AMD EPYC, Intel Xeon).", "r²SCAN+rVV10 single point of a slab in our DFT code (150 atoms): 174 s on 60 vCPUs (AMD EPYC).", "r²SCAN+rVV10 single point of a slab in our DFT code, 2 runs (54 to 96 atoms): 49 to 113 s each on 16 vCPUs (AMD EPYC)."]}